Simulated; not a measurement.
{"material": "amorphous Si₆₅Y₃₅ oxynitride with 37% N", "family": "silicate, aluminate and oxynitride glasses", "design": {"Al": 0, "Mg": 0, "Sr": 0, "La": 0, "Y": 35, "Sc": 0, "Ta": 0, "Ti": 0, "nitrogen": 37}, "nominal_atomic_percent": {"Si": 25.59, "Y": 13.78, "O": 38.2, "N": 22.43}, "method": "One small cell of this glass, which a learned potential quenched from the melt. r²SCAN in the DFT code relaxed the atoms without spin, in a cell whose volume the potential had set, and HSE06 was run on the result. A gap lies between a cell's highest filled and lowest empty levels at Γ, so tail and defect states count. The formation energy is from the elements' crystals and O₂ and N₂ molecules, with no correction. The quench is many orders of magnitude faster than any real melt's, and the glass has no hydrogen or pores, so a deposited film may be denser or lighter. This composition may crystallise, unmix or lose nitrogen when it is really melted.", "check_against_measurements": "None of these values has been checked against measurements.", "atoms_in_the_cell": {"N": 18, "O": 30, "Si": 21, "Y": 10}, "shows_crystalline_order": false, "formation_energy_ev_per_atom": -2.448, "r2scan_gap_ev": 3.667, "hse06_gap_ev": 4.574, "relaxation": {"converged": true, "steps": 10, "energy_change_ev": -0.186, "largest_force_left_ev_per_angstrom": 0.023}, "structure_from_the_learned_potential": {"cubic_cell_side_angstrom": 10.067, "positions_angstrom": {"N": [[2.905, 8.101, 4.935], [6.901, 7.537, 2.358], [0.257, 2.9, 7.367], [5.735, 10.012, 2.231], [3.879, 4.121, 8.327], [0.815, 5.948, 4.298], [7.478, 9.713, 4.395], [8.756, 4.509, 5.458], [0.972, 3.087, 4.69], [2.866, 1.642, 6.396], [4.738, 9.277, 7.091], [7.473, 0.106, 7.269], [5.639, 1.516, 5.594], [4.219, 6.67, 7.112], [6.473, 8.923, 9.635], [8.45, 0.625, 1.779], [8.553, 5.139, 2.713], [8.748, 3.134, 9.879]], "O": [[3.095, 3.202, 0.677], [8.759, 5.116, 8.43], [0.191, 8.362, 3.798], [2.27, 7.702, 2.495], [8.651, 1.712, 5.5], [1.963, 8.663, 9.028], [2.43, 4.787, 6.182], [5.755, 5.082, 2.618], [9.705, 9.924, 9.49], [9.68, 7.658, 0.808], [0.833, 0.268, 7.237], [8.095, 6.962, 4.742], [4.525, 7.969, 1.172], [6.967, 7.469, 7.542], [6.559, 4.047, 8.04], [6.98, 2.239, 3.22], [5.098, 4.513, 5.822], [0.801, 2.082, 1.437], [6.097, 3.143, 0.024], [1.999, 1.66, 9.082], [3.406, 1.751, 3.742], [3.21, 5.837, 0.158], [9.818, 8.087, 7.538], [7.167, 5.567, 0.373], [3.101, 4.584, 3.647], [5.595, 7.693, 4.883], [4.975, 1.641, 8.228], [1.218, 0.47, 4.37], [1.187, 4.449, 9.33], [2.634, 0.379, 1.228]], "Si": [[4.25, 7.917, 5.951], [6.407, 8.984, 7.854], [7.14, 5.797, 2.075], [3.895, 5.047, 6.825], [5.25, 3.173, 8.671], [2.121, 1.729, 4.753], [1.576, 7.513, 3.994], [4.511, 0.992, 6.746], [6.996, 8.051, 4.044], [1.556, 1.727, 7.548], [9.606, 3.093, 5.772], [7.426, 4.165, 9.533], [9.856, 3.864, 8.739], [2.162, 1.818, 0.648], [0.593, 9.174, 8.407], [1.832, 4.619, 4.674], [9.142, 5.635, 4.223], [2.785, 4.393, 9.629], [6.023, 8.663, 1.247], [7.169, 0.845, 5.76], [7.156, 0.635, 2.851]], "Y": [[6.984, 5.612, 6.429], [3.792, 6.089, 2.208], [5.109, 3.197, 3.994], [0.322, 9.4, 1.652], [9.67, 9.45, 5.545], [9.073, 2.854, 2.258], [8.542, 7.249, 9.275], [3.615, 9.656, 2.958], [3.815, 7.777, 9.108], [7.829, 0.917, 9.669]]}}, "structure_relaxed_by_dft": {"cubic_cell_side_angstrom": 10.067, "positions_angstrom": {"N": [[2.965, 8.048, 4.86], [6.893, 7.555, 2.352], [0.248, 2.918, 7.374], [5.745, 10.042, 2.207], [3.882, 4.119, 8.297], [0.805, 5.945, 4.276], [7.474, 9.714, 4.373], [8.728, 4.512, 5.459], [0.964, 3.09, 4.709], [2.866, 1.659, 6.427], [4.731, 9.274, 7.085], [7.478, 0.094, 7.262], [5.622, 1.51, 5.587], [4.234, 6.659, 7.119], [6.473, 8.903, 9.634], [8.507, 0.607, 1.782], [8.506, 5.124, 2.727], [8.75, 3.116, 9.87]], "O": [[3.184, 3.208, 0.64], [8.773, 5.108, 8.462], [0.173, 8.363, 3.843], [2.186, 7.757, 2.47], [8.644, 1.717, 5.523], [1.977, 8.677, 9.045], [2.415, 4.823, 6.173], [5.722, 5.106, 2.59], [9.666, 9.733, 9.496], [9.652, 7.429, 0.862], [0.817, 0.302, 7.279], [8.098, 6.959, 4.734], [4.506, 7.986, 1.194], [6.972, 7.48, 7.513], [6.565, 4.077, 8.027], [7.006, 2.222, 3.23], [5.069, 4.496, 5.794], [0.888, 2.374, 1.504], [6.127, 3.13, 0.005], [1.933, 1.711, 9.125], [3.384, 1.754, 3.763], [3.239, 5.842, 0.144], [9.905, 8.067, 7.475], [7.163, 5.571, 0.363], [3.093, 4.572, 3.655], [5.639, 7.656, 4.926], [5.002, 1.652, 8.225], [1.239, 0.452, 4.465], [1.214, 4.458, 9.334], [2.543, 0.43, 1.244]], "Si": [[4.256, 7.905, 5.95], [6.406, 8.978, 7.847], [7.129, 5.805, 2.065], [3.883, 5.046, 6.803], [5.26, 3.188, 8.666], [2.118, 1.736, 4.788], [1.561, 7.513, 3.992], [4.503, 1.0, 6.758], [6.997, 8.049, 4.04], [1.55, 1.757, 7.572], [9.594, 3.108, 5.778], [7.444, 4.18, 9.513], [9.871, 3.868, 8.762], [2.15, 1.893, 0.689], [0.624, 9.153, 8.374], [1.82, 4.62, 4.669], [9.124, 5.638, 4.212], [2.817, 4.397, 9.615], [6.01, 8.669, 1.245], [7.16, 0.832, 5.752], [7.186, 0.63, 2.836]], "Y": [[6.918, 5.648, 6.383], [3.75, 6.107, 2.23], [5.12, 3.167, 3.971], [0.292, 9.174, 1.626], [9.664, 9.465, 5.569], [9.081, 2.867, 2.244], [8.579, 7.259, 9.241], [3.586, 9.681, 2.928], [3.836, 7.791, 9.106], [7.872, 0.89, 9.686]]}}, "run_times": ["a learned potential's quench at 7 K/ps in LAMMPS, 4 melts to a run, 4 runs (399 to 401 atoms): 3,847 to 5,896 s each on 4 vCPUs (AMD EPYC, Intel Xeon).", "a learned potential's quench of 6 small cells in LAMMPS (76 atoms): 307 s on 4 vCPUs (Intel Xeon).", "r²SCAN relaxation, 6 runs (76 to 81 atoms): 19 to 51 s each on 16 vCPUs (AMD EPYC, Intel Xeon).", "r²SCAN single point, 6 runs (76 to 81 atoms): 5 to 9 s each on 16 vCPUs (AMD EPYC, Intel Xeon).", "HSE06 single point, 6 runs (76 to 81 atoms): 11 to 21 s each on 16 vCPUs (AMD EPYC)."]}